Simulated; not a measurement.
{"series": "Ordered monolayers: R = 1H,1H,2H,2H-perfluorodecyl; bare tetragonal SrTiO₃(001), SrO-ended; 2.20 molecules per nm²", "what_changes": "the head", "about": "These values are gathered from the members' own records, and the series may have further members that aren't given here. A pair of members is compared in the methods that have both. The methods disagree on it if two put it in opposite orders, each by more than any stated margin, and it's otherwise too close to tell if one is within that margin. Signs are counted likewise. A percentage is null where the mean size is within the margin. Agreement between methods doesn't show that they're right.", "quantities": [{"quantity": "the energy of the equation, per molecule, in eV", "methods_and_checks": ["Plane-wave PAW DFT in VASP 6.6.1, at 0 K with no vibrations. rev-vdW-DF2 relaxed the structures, and r²SCAN+rVV10, optB88-vdW and BEEF-vdW are single points on those. This slab is thin: with four more planes, one layer's change of work function grew by 0.29 eV (12%), and the energy moved by at most 0.05 eV (4%). These calculations missed our marks against measured monolayers, as their changes of work function are off by 69 to 87%, mostly too negative, and their energies are unchecked. A second, harder search of 55 random layers found a packing over 0.1 eV lower for 3 of them, by up to 0.3 eV (16%). It moved their changes of work function, which depend strongly on the packing, by about 0.14 eV (12%) on average, and by up to 1.6 eV."], "members": [{"member": "R–COOH → RCOO* + H*", "rev-vdW-DF2": -2.95, "r²SCAN+rVV10": -3.27, "optB88-vdW": -3.54, "BEEF-vdW": -3.05}, {"member": "R–NH₂ → RNH₂*", "rev-vdW-DF2": -1.37, "r²SCAN+rVV10": -1.58, "optB88-vdW": -1.85, "BEEF-vdW": -1.32}, {"member": "R–OH → RO* + H*", "rev-vdW-DF2": -2.13, "r²SCAN+rVV10": -2.45, "optB88-vdW": -2.64, "BEEF-vdW": -2.03}, {"member": "R–PO(OH)₂ → RPO₃H* + H*", "note": "Protons moved as it relaxed. In each cell the molecules have given 4 to the face, where by the equation they give 2. The values are of the relaxed structure. One of the face's Sr has moved by 1.3 Å under the layer, and the values include that change of the face.", "rev-vdW-DF2": -4.01, "r²SCAN+rVV10": -4.42, "optB88-vdW": -4.62, "BEEF-vdW": -4.0}, {"member": "R–SH → RS* + H*", "rev-vdW-DF2": -2.18, "r²SCAN+rVV10": -2.49, "optB88-vdW": -2.68, "BEEF-vdW": -2.19}], "agreement": {"margin": 0.1, "all methods": {"on_each_member's_sign": {"agree": 5, "disagree": 0}, "on_each_pair's_order": {"agree": 9, "disagree": 0, "too_close_to_tell": 1}}, "r²SCAN+rVV10 against rev-vdW-DF2": {"on_each_member's_sign": {"agree": 5, "disagree": 0}, "on_each_pair's_order": {"agree": 9, "disagree": 0, "too_close_to_tell": 1}, "mean_difference": -0.314, "mean_absolute_difference_as_percent_of_the_mean_size": 12.4, "mean_absolute_difference_in_changes_between_members_as_percent_of_their_mean_size": 6.7}, "optB88-vdW against rev-vdW-DF2": {"on_each_member's_sign": {"agree": 5, "disagree": 0}, "on_each_pair's_order": {"agree": 9, "disagree": 0, "too_close_to_tell": 1}, "mean_difference": -0.538, "mean_absolute_difference_as_percent_of_the_mean_size": 21.3, "mean_absolute_difference_in_changes_between_members_as_percent_of_their_mean_size": 5.7}, "BEEF-vdW against rev-vdW-DF2": {"on_each_member's_sign": {"agree": 5, "disagree": 0}, "on_each_pair's_order": {"agree": 9, "disagree": 0, "too_close_to_tell": 1}, "mean_difference": 0.01, "mean_absolute_difference_as_percent_of_the_mean_size": 2.1, "mean_absolute_difference_in_changes_between_members_as_percent_of_their_mean_size": 7.5}}}, {"quantity": "the change of work function, in eV", "methods_and_checks": ["Plane-wave PAW DFT in VASP 6.6.1, at 0 K with no vibrations. rev-vdW-DF2 relaxed the structures, and r²SCAN+rVV10, optB88-vdW and BEEF-vdW are single points on those. This slab is thin: with four more planes, one layer's change of work function grew by 0.29 eV (12%), and the energy moved by at most 0.05 eV (4%). These calculations missed our marks against measured monolayers, as their changes of work function are off by 69 to 87%, mostly too negative, and their energies are unchecked. A second, harder search of 55 random layers found a packing over 0.1 eV lower for 3 of them, by up to 0.3 eV (16%). It moved their changes of work function, which depend strongly on the packing, by about 0.14 eV (12%) on average, and by up to 1.6 eV."], "members": [{"member": "R–COOH → RCOO* + H*", "rev-vdW-DF2": 1.6, "r²SCAN+rVV10": 1.74, "optB88-vdW": 1.61, "BEEF-vdW": 1.66}, {"member": "R–NH₂ → RNH₂*", "rev-vdW-DF2": -0.25, "r²SCAN+rVV10": -0.2, "optB88-vdW": -0.25, "BEEF-vdW": -0.26}, {"member": "R–OH → RO* + H*", "rev-vdW-DF2": 1.46, "r²SCAN+rVV10": 1.6, "optB88-vdW": 1.47, "BEEF-vdW": 1.52}, {"member": "R–PO(OH)₂ → RPO₃H* + H*", "note": "Protons moved as it relaxed. In each cell the molecules have given 4 to the face, where by the equation they give 2. The values are of the relaxed structure. One of the face's Sr has moved by 1.3 Å under the layer, and the values include that change of the face.", "rev-vdW-DF2": 2.39, "r²SCAN+rVV10": 2.57, "optB88-vdW": 2.42, "BEEF-vdW": 2.52}, {"member": "R–SH → RS* + H*", "rev-vdW-DF2": 1.85, "r²SCAN+rVV10": 1.99, "optB88-vdW": 1.87, "BEEF-vdW": 1.92}], "agreement": {"margin": 0.3, "all methods": {"on_each_member's_sign": {"agree": 4, "disagree": 0, "too_close_to_tell": 1}, "on_each_pair's_order": {"agree": 8, "disagree": 0, "too_close_to_tell": 2}}, "r²SCAN+rVV10 against rev-vdW-DF2": {"on_each_member's_sign": {"agree": 4, "disagree": 0, "too_close_to_tell": 1}, "on_each_pair's_order": {"agree": 8, "disagree": 0, "too_close_to_tell": 2}, "mean_difference": 0.13, "mean_absolute_difference_as_percent_of_the_mean_size": 8.6, "mean_absolute_difference_in_changes_between_members_as_percent_of_their_mean_size": 4.6}, "optB88-vdW against rev-vdW-DF2": {"on_each_member's_sign": {"agree": 4, "disagree": 0, "too_close_to_tell": 1}, "on_each_pair's_order": {"agree": 8, "disagree": 0, "too_close_to_tell": 2}, "mean_difference": 0.014, "mean_absolute_difference_as_percent_of_the_mean_size": 0.9, "mean_absolute_difference_in_changes_between_members_as_percent_of_their_mean_size": 1.2}, "BEEF-vdW against rev-vdW-DF2": {"on_each_member's_sign": {"agree": 4, "disagree": 0, "too_close_to_tell": 1}, "on_each_pair's_order": {"agree": 8, "disagree": 0, "too_close_to_tell": 2}, "mean_difference": 0.062, "mean_absolute_difference_as_percent_of_the_mean_size": 4.4, "mean_absolute_difference_in_changes_between_members_as_percent_of_their_mean_size": 5.1}}}]}